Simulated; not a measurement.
{"formula": "RaSr2Y6O12", "space_group": "P-6", "property": "Bader charges", "method": {"name": "r²SCAN, with Bader's analysis of the density", "program": "our DFT code", "known_error": "In our tests on over 100 crystals, our DFT code's and VASP's mean charges of an element differed by 0.01 e in the median, and by about 0.3 e at most, in perchlorates, where our DFT code's match a calculation with all the electrons."}, "notes": ["A Bader charge is not an oxidation state: in a salt it's usually smaller, and in an alloy it also counts how the atoms share the space.", "Our own script averages the atoms' charges, and gives any maximum of the density on a bond between two like atoms of a non-metal or metalloid to those atoms.", "The values leave out spin–orbit coupling.", "The remaining notes are on the crystal's structure and ground state.", "Nearly all the compounds of Ra from which the hull is built are copies of like elements' compounds, so a missing competing phase is likelier than usual.", "The gap in r²SCAN is typically 20 to 30% too narrow, by our tests."], "structure": {"cell": {"a": 10.341, "c": 3.439}, "sites": [["Ra", "1a", 0, 0, 0], ["Sr", "1c", "1/3", "2/3", 0], ["Sr", "1f", "2/3", "1/3", 0.5], ["Y", "3j", 0.3488, 0.0004, 0], ["Y", "3k", 0.0014, 0.6529, 0.5], ["O", "3j", 0.1166, 0.803, 0], ["O", "3j", 0.5233, 0.395, 0], ["O", "3k", 0.1231, 0.5204, 0.5], ["O", "3k", 0.2841, 0.1029, 0.5]], "relaxed_in": "r²SCAN", "starting_structure": "a guess, made by putting other elements into another crystal's structure, with its cell estimated from like compounds, by learned potentials and a fit to DFT's volumes"}, "values": {"mean_charges_e": {"Ra": 1.56, "Sr": 1.56, "Y": 2.19, "O": -1.49}, "mean_basin_volumes_Å3": {"Ra": 26.2, "Sr": 16.3, "Y": 12.5, "O": 15.4}}, "ground_state": {"method": "r²SCAN", "program": "our DFT code", "energy_above_hull_meV_per_atom": 8, "magnetic_order": "none"}, "run_times": {"this_property": ["Our DFT code, r²SCAN single point with Bader charges (21 atoms, 176 k-points): 62 s on 4 vCPUs (Intel Xeon)."]}}